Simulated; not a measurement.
{"series": "Core-level shifts of Au in silicon", "what_changes": "its site, its partner and the charge", "about": "These values are gathered from the members' own records, and the series may have further members that aren't given here. A pair of members is compared in the methods that have both. The methods disagree on it if two put it in opposite orders, each by more than any stated margin, and it's otherwise too close to tell if one is within that margin. Signs are counted likewise. A percentage is null where the mean size is within the margin. Agreement between methods doesn't show that they're right.", "quantities": [{"quantity": "its Au 4f shift, against the line of Au_Si(-1) in the same crystal, in eV", "methods_and_checks": ["Each is a ΔSCF shift in VASP, with a whole core hole, on r²SCAN's structure in a cell of 216 sites, and is positive for a higher binding energy. A small v is a vacancy. This method missed its lab check: r²SCAN's shifts of hosts' atoms were a mean 56% off those measured for the same bonds at surfaces, at interfaces and in films, mostly too large at charged defects and too small at neutral ones, and its shifts of guests were 89% off. That of Si–H in silicon had the wrong sign, and no metal's line was checked. Au's PAW file holds its 5s and 5p shells frozen. It wasn't tested, but in our tests on gas molecules such files made W's and Pt's 4f shifts 31 and 4% larger than all-electron ΔSCF's in PySCF. With one k-point, atoms that should be alike beside a deep defect in silicon can differ in their places and shifts, and the most shifted of them is the one given. "], "members": [{"member": "Al_Si–Au_Si(-2)", "note": "The Au has 3 Si at 2.36 Å and 1 Al at 2.47 Å. Of the reference Au_Si(-1): In the search for starts, another spin was too close to this closed shell to tell which is lower. With the hole in the reference the far atoms feel only part of the charge that they do of a hole in the perfect crystal (66% in r²SCAN and 55% in PBEsol). So some charge may have fallen towards that hole, or another final state may lie close by, and this shift is less sure.", "r²SCAN": -0.34, "HSE06": -0.42, "PBEsol": -0.3}, {"member": "Au_Si–Ga_Si(-2)", "note": "The Au has 3 Si at 2.36 Å and 1 Ga at 2.61 Å. Of the reference Au_Si(-1): In the search for starts, another spin was too close to this closed shell to tell which is lower. With the hole in the reference the far atoms feel only part of the charge that they do of a hole in the perfect crystal (68% in r²SCAN and 57% in PBEsol). So some charge may have fallen towards that hole, or another final state may lie close by, and this shift is less sure.", "r²SCAN": -0.66, "HSE06": -0.74, "PBEsol": -0.58}, {"member": "Au_Si–H_i(-2)", "note": "The Au has 1 H at 1.62 Å and 4 Si at 2.37 to 2.40 Å. Of the reference Au_Si(-1): In the search for starts, another spin was too close to this closed shell to tell which is lower. With the hole in the reference the far atoms feel only part of the charge that they do of a hole in the perfect crystal (66% in r²SCAN and 55% in PBEsol). So some charge may have fallen towards that hole, or another final state may lie close by, and this shift is less sure.", "r²SCAN": 0.02, "HSE06": -0.05, "PBEsol": 0.07}, {"member": "Au_Si–In_Si(-2)", "note": "The Au has 3 Si at 2.35 Å and 1 In at 2.71 Å. Of the reference Au_Si(-1): In the search for starts, another spin was too close to this closed shell to tell which is lower. With the hole in the reference the far atoms feel only part of the charge that they do of a hole in the perfect crystal (66% in r²SCAN and 55% in PBEsol). So some charge may have fallen towards that hole, or another final state may lie close by, and this shift is less sure.", "r²SCAN": -0.63, "HSE06": -0.72, "PBEsol": -0.55}, {"member": "Au_Si–Li_i(-2)", "note": "The Au has 4 Si at 2.33 to 2.40 Å and 1 Li at 2.40 Å. Of the reference Au_Si(-1): In the search for starts, another spin was too close to this closed shell to tell which is lower. With the hole in the reference the far atoms feel only part of the charge that they do of a hole in the perfect crystal (66% in r²SCAN and 55% in PBEsol). So some charge may have fallen towards that hole, or another final state may lie close by, and this shift is less sure.", "r²SCAN": -0.88, "HSE06": -1.01, "PBEsol": -0.73}, {"member": "Au_Si–Na_i(-2)", "note": "The Au has 4 Si at 2.31 to 2.44 Å and 1 Na at 2.55 Å. Of the reference Au_Si(-1): In the search for starts, another spin was too close to this closed shell to tell which is lower. With the hole in the reference the far atoms feel only part of the charge that they do of a hole in the perfect crystal (66% in r²SCAN and 55% in PBEsol). So some charge may have fallen towards that hole, or another final state may lie close by, and this shift is less sure.", "r²SCAN": -1.07, "HSE06": -1.2, "PBEsol": -0.9}, {"member": "Au_Si–O_i(-1)", "note": "The Au has 4 Si at 2.36 to 2.39 Å and 1 O at 2.89 Å. Of the reference Au_Si(-1): In the search for starts, another spin was too close to this closed shell to tell which is lower. With the hole in the reference the far atoms feel only part of the charge that they do of a hole in the perfect crystal (69% in r²SCAN and 56% in PBEsol). So some charge may have fallen towards that hole, or another final state may lie close by, and this shift is less sure.", "r²SCAN": 0.14, "HSE06": 0.09, "PBEsol": 0.14}, {"member": "Au_Si–S_Si(-1)", "note": "The Au has 3 Si at 2.34 Å and 1 S at 2.73 Å. Of the reference Au_Si(-1): In the search for starts, another spin was too close to this closed shell to tell which is lower. With the hole in the reference the far atoms feel only part of the charge that they do of a hole in the perfect crystal (66% in r²SCAN and 55% in PBEsol). So some charge may have fallen towards that hole, or another final state may lie close by, and this shift is less sure.", "r²SCAN": -0.94, "HSE06": -1.06, "PBEsol": -0.78}, {"member": "Au_Si–Se_Si(-1)", "note": "The Au has 3 Si at 2.34 Å and 1 Se at 2.73 Å. Of the reference Au_Si(-1): In the search for starts, another spin was too close to this closed shell to tell which is lower. With the hole in the reference the far atoms feel only part of the charge that they do of a hole in the perfect crystal (66% in r²SCAN and 55% in PBEsol). So some charge may have fallen towards that hole, or another final state may lie close by, and this shift is less sure.", "r²SCAN": -0.93, "HSE06": -1.05, "PBEsol": -0.77}, {"member": "Au_Si–Si_i(-1)", "note": "The Au has 5 Si at 2.29 to 2.58 Å. Of the reference Au_Si(-1): In the search for starts, another spin was too close to this closed shell to tell which is lower. With the hole in the reference the far atoms feel only part of the charge that they do of a hole in the perfect crystal (66% in r²SCAN and 55% in PBEsol). So some charge may have fallen towards that hole, or another final state may lie close by, and this shift is less sure.", "r²SCAN": -0.15, "HSE06": -0.25, "PBEsol": -0.09}, {"member": "Au_Si–Sn_Si(-1)", "note": "The Au has 3 Si at 2.36 Å and 1 Sn at 2.64 Å. Of the reference Au_Si(-1): In the search for starts, another spin was too close to this closed shell to tell which is lower. With the hole the far atoms feel only part of the charge that they do of a hole in the perfect crystal (70% in r²SCAN and 58% in PBEsol). So some charge may have fallen towards that hole, or another final state may lie close by, and this shift is less sure. With the hole in the reference the far atoms feel only part of the charge that they do of a hole in the perfect crystal (66% in r²SCAN and 55% in PBEsol). So some charge may have fallen towards that hole, or another final state may lie close by, and this shift is less sure.", "r²SCAN": -0.17, "HSE06": -0.2, "PBEsol": -0.15}, {"member": "Au_Si–Te_Si(-1)", "note": "The Au has 3 Si at 2.34 Å and 1 Te at 2.71 Å. Of the reference Au_Si(-1): In the search for starts, another spin was too close to this closed shell to tell which is lower. With the hole in the reference the far atoms feel only part of the charge that they do of a hole in the perfect crystal (66% in r²SCAN and 55% in PBEsol). So some charge may have fallen towards that hole, or another final state may lie close by, and this shift is less sure.", "r²SCAN": -0.8, "HSE06": -0.92, "PBEsol": -0.65}, {"member": "Au_Si–v_Si(-1)", "note": "The Au has 6 Si at 2.65 to 2.66 Å. Of the reference Au_Si(-1): In the search for starts, another spin was too close to this closed shell to tell which is lower. With the hole in the reference the far atoms feel only part of the charge that they do of a hole in the perfect crystal (66% in r²SCAN and 55% in PBEsol). So some charge may have fallen towards that hole, or another final state may lie close by, and this shift is less sure.", "r²SCAN": 0.53, "HSE06": 0.53, "PBEsol": 0.47}, {"member": "Au_i(+1)", "note": "The Au has 6 Si at 2.45 to 2.46 Å. Of the reference Au_Si(-1): In the search for starts, another spin was too close to this closed shell to tell which is lower. With the hole in the reference the far atoms feel only part of the charge that they do of a hole in the perfect crystal (66% in r²SCAN and 55% in PBEsol). So some charge may have fallen towards that hole, or another final state may lie close by, and this shift is less sure.", "r²SCAN": 1.54, "HSE06": 1.52, "PBEsol": 1.5}], "agreement": {"margin": 0.1, "all methods": {"on_each_member's_sign": {"agree": 11, "disagree": 0, "too_close_to_tell": 3}, "on_each_pair's_order": {"agree": 82, "disagree": 0, "too_close_to_tell": 9}}, "HSE06 against r²SCAN": {"on_each_member's_sign": {"agree": 12, "disagree": 0, "too_close_to_tell": 2}, "on_each_pair's_order": {"agree": 85, "disagree": 0, "too_close_to_tell": 6}, "mean_difference": -0.0814, "mean_absolute_difference_as_percent_of_the_mean_size": 13.0, "mean_absolute_difference_in_changes_between_members_as_percent_of_their_mean_size": 6.4}, "PBEsol against r²SCAN": {"on_each_member's_sign": {"agree": 12, "disagree": 0, "too_close_to_tell": 2}, "on_each_pair's_order": {"agree": 82, "disagree": 0, "too_close_to_tell": 9}, "mean_difference": 0.0729, "mean_absolute_difference_as_percent_of_the_mean_size": 13.9, "mean_absolute_difference_in_changes_between_members_as_percent_of_their_mean_size": 11.5}}}]}